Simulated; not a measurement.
{"series": "A film of wurtzite Al₀.₆₇Sc₀.₃₃N (0001), 8 cation planes thick, at the polar bulk's lattice, between Rh-ended RhAl(001) electrodes, polarised upwards, with one N moved from the film's outermost layer into the electrode", "what_changes": "the defect's depth, from the bottom", "about": "These values are gathered from the members' own records, and the series may have further members that aren't given here. A pair of members is compared in the methods that have both. The methods disagree on it if two put it in opposite orders, each by more than any stated margin, and it's otherwise too close to tell if one is within that margin. Signs are counted likewise. A percentage is null where the mean size is within the margin. Agreement between methods doesn't show that they're right.", "quantities": [{"quantity": "the energy to make the defect, in eV", "methods_and_checks": ["Each is a shorted, periodic stack at 0 K, relaxed in r²SCAN+rVV10 in VASP from one domain, with interfaces that the learned potential PET-MAD proposed. The other methods are single points on that structure. The electrodes are strained onto the film, by amounts and in cells that can differ between members. An alloy is one ordered arrangement. A stack with an electrode of pure Fe, Co or Ni has collinear spin, and any other has no spin, even if it's magnetic. A defect can trade electrons with the electrodes, and a charged one is then a sheet of charge, which can cost more than a dilute one would. These energies have no measured values to be checked against. Faces of nearly the same energy can have very different barriers, and the search can miss a lower one. Between HfO₂, Hf₀.₅Zr₀.₅O₂ and ZrO₂ on one electrode, beyond the usual shift between those films, 30% of the barriers differed by over 0.25 eV (14% of their mean), and the worst by 2.5 eV, which can reverse the change on switching. So such a difference may come from the face that was found, and not from the film or electrode."], "members": [{"member": "at the bottom face", "note": "There is one in 83 Å², and the emptied site is -0.5 Å above the bottom cation plane and the atom is -3.7 Å above the bottom cation plane.", "r²SCAN+rVV10": 3.79, "PBEsol": 3.27, "LDA": 3.25, "RPBE": 3.53}, {"member": "at the top face", "note": "There is one in 83 Å², and the emptied site is 17.0 Å above the bottom cation plane and the atom is 20.7 Å above the bottom cation plane.", "r²SCAN+rVV10": 4.51, "PBEsol": 4.17, "LDA": 4.42, "RPBE": 3.52}], "agreement": {"margin": 0.05, "all methods": {"on_each_member's_sign": {"agree": 2, "disagree": 0}, "on_each_pair's_order": {"agree": 0, "disagree": 0, "too_close_to_tell": 1}}, "PBEsol against r²SCAN+rVV10": {"on_each_member's_sign": {"agree": 2, "disagree": 0}, "on_each_pair's_order": {"agree": 1, "disagree": 0}, "mean_difference": -0.43, "mean_absolute_difference_as_percent_of_the_mean_size": 10.4, "mean_absolute_difference_in_changes_between_members_as_percent_of_their_mean_size": 25.0}, "LDA against r²SCAN+rVV10": {"on_each_member's_sign": {"agree": 2, "disagree": 0}, "on_each_pair's_order": {"agree": 1, "disagree": 0}, "mean_difference": -0.315, "mean_absolute_difference_as_percent_of_the_mean_size": 7.6, "mean_absolute_difference_in_changes_between_members_as_percent_of_their_mean_size": 62.5}, "RPBE against r²SCAN+rVV10": {"on_each_member's_sign": {"agree": 2, "disagree": 0}, "on_each_pair's_order": {"agree": 0, "disagree": 0, "too_close_to_tell": 1}, "mean_difference": -0.625, "mean_absolute_difference_as_percent_of_the_mean_size": 15.1, "mean_absolute_difference_in_changes_between_members_as_percent_of_their_mean_size": 101.4}}}]}